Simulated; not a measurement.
{"formula": "Ta4Pt2C", "space_group": "Fd-3m", "property": "Bader charges", "method": {"name": "r²SCAN, with Bader's analysis of the density", "program": "our DFT code", "known_error": "In our tests on over 100 crystals, our DFT code's and VASP's mean charges of an element differed by 0.01 e in the median, and by about 0.3 e at most, in perchlorates, where our DFT code's match a calculation with all the electrons."}, "notes": ["A Bader charge is not an oxidation state: in a salt it's usually smaller, and in an alloy it also counts how the atoms share the space.", "Our own script averages the atoms' charges, and gives any maximum of the density on a bond between two like atoms of a non-metal or metalloid to those atoms.", "Electrons between the atoms, as in an electride, count as an atom's unless the density has a maximum there.", "The values leave out spin–orbit coupling."], "values": {"mean_charges_e": {"Ta": 1.34, "Pt": -1.65, "C": -2.08}, "mean_basin_volumes_Å3": {"Ta": 13.9, "Pt": 20.5, "C": 11.7}}, "structure": {"origin_choice": 2, "cell": {"a": 12.004}, "sites": [["Ta", "16c", 0, 0, 0], ["Ta", "48f", 0.4466, 0.125, 0.125], ["Pt", "32e", 0.2101, 0.2101, 0.2101], ["C", "16d", 0.5, 0.5, 0.5]], "relaxed_in": "r²SCAN", "starting_structure": "a guess, made by putting other elements into another crystal's structure, and relaxing or resizing it with learned potentials"}, "ground_state": {"method": "r²SCAN", "program": "our DFT code", "energy_above_hull_meV_per_atom": 30, "magnetic_order": "none"}, "run_times": {"this_property": ["Our DFT code, r²SCAN single point with Bader charges (28 atoms, 6×6×6 k-mesh): 28 s on 16 vCPUs (Intel Xeon)."]}}